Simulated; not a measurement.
{"material": "Fddd TiGe₂(010) on Pnma GeS(100)", "family": "metals on semiconductors and insulators", "design": {"substrate": "GeS", "film": "TiGe2", "fit": 1}, "method": "One abrupt interface between two stoichiometric slabs in vacuum, at 0 K, with the film strained to the substrate. Indices are on the axes of each space group's standard setting. Each crystal was relaxed beforehand in r²SCAN+rVV10 in VASP. The learned potential PET-MAD ranked its faces and endings, and with D3 chose the arrangement, and but for magnetic metals and some other magnets set the film's thinning and inner displacements and each slab's far face, which DFT holds as they are. r²SCAN+rVV10 in our DFT code (PAW, 480 eV, dipole correction) relaxed up to 6 Å on each side of the interface, and the same atoms of each slab alone, for up to three pairs of endings. The values are those of the pair with the highest work of separation less the cost of its two cuts, which is the potential's less what the bare slabs gain in DFT. Band edges are those of the unstrained bulk crystals in HSE06, plus any spin–orbit shift from r²SCAN in VASP, lined up by the atoms' potentials in each slab's middle, and followed to the interface along any field there.", "check_against_measurements": {"summary": "The barriers were compared with published measurements on 249 pairs, whatever face was measured and with a pair's two barriers related by its measured gap, and were 0.45 eV off for electrons and 0.53 for holes (root mean square), with the largest misses on wide gaps. Their differences between two substrates under one metal beat predicting none, though for electrons only narrowly without the gaps of over 5 eV, but those between two metals on one substrate didn't: they were 0.44 eV off against 0.38, though 70% of those measured at 0.2 eV or more had the right sign. The works were compared with those of 62 pairs, mostly from liquid drops on ceramics or glass and then raised by 28% (the median by which the solid metals' calculated surface energies exceed their liquids' measured surface tensions), and were 0.76 J/m² too high on average, most of all on nitrides, SiC and diamond, and their differences were worse than predicting none (1.04 against 0.54 J/m²). The dipole is unchecked. Where two metals' barriers were calculated to differ by 0.65 eV or more, the measured difference was typically a third of that, so a ranking of metals is the calculation's, and may not hold in real contacts. The 25 electron barriers that were calculated at 0.6 eV or less, with 1.5 eV or more for holes, were 0.5 eV too low on average. About a fifth of the library was added after this comparison: most of its magnets, ordered alloys and semimetals, every crystal of over 24 atoms, and those with Pr, Nd or a noble gas. Eleven electron barriers with those metals, seven of them Cr's, were then 0.77 eV off, or 0.43 without Cr on BN, which was 2.2 eV too low. Three more were stopped unfinished.", "properties": {"electron barrier": {"bar": "missed, with an error in a change of substrate of 0.63 eV, against a bar of 0.40 and 1.31 for predicting no change", "least_change_taken_as_resolved": "0.65 eV"}, "hole barrier": {"bar": "missed, with an error in a change of substrate of 0.80 eV, against a bar of 0.40 and 1.71 for predicting no change", "least_change_taken_as_resolved": "0.8 eV"}}, "failed": {"a barrier's change between two metals on one substrate": "an error of 0.44 eV, against a bar of 0.40 and 0.38 for predicting no change", "work of separation": "an error in a change of 1.04 J/m², against a bar of 0.45 and 0.54 for predicting no change"}}, "known_limit": "Against measurements of liquid metals on crystals with a gap, this method's works of separation did worse than predicting no change. They are those of ideal, clean faces, and can be many times the measured ones, above all on diamond, SiC and nitrides.", "warnings": ["Nothing tests how far the two crystals would react in time, or whether this interface could be grown. Other faces, endings or oxygen contents can give very different values."], "substrate": {"formula": "GeS", "space_group": "Pnma", "lattice_lengths_A": [10.519, 3.602, 4.409], "face": "(100)", "cells_in_the_ending": 1, "outer_planes_before_relaxing": "GeS, GeS at 2.5 Å", "on_the_relaxed_bare_face": "each element's outermost atom lies at a depth of 0.0 Å for Ge and 0.3 Å for S", "hse06_gap_eV": 1.69, "r2scan_rvv10_gap_without_spin_orbit_coupling_eV": 1.3, "spin_orbit_coupling_included": true, "bare_ionisation_energy_eV": 5.16, "bare_electron_affinity_eV": 3.47}, "film": {"formula": "TiGe2", "space_group": "Fddd", "lattice_lengths_A": [5.016, 8.589, 8.74], "face": "(010)", "cells_in_the_ending": 1, "outer_planes_before_relaxing": "Ge, Ti at 0.7 Å, Ge at 1.4 Å, Ge at 2.1 Å", "on_the_relaxed_bare_face": "each element's outermost atom lies at a depth of 0.0 Å for Ge and 0.8 Å for Ti", "note": "The lattice lengths are the unstrained crystal's, and the bare levels the strained film's.", "bare_work_function_eV": 4.66}, "fit": "3 cells of TiGe₂(010) on 4 of GeS(100), with [301] along [021], in 63.5 Å² and 134 atoms; the film is strained by +0.9% and −4.2% in the plane and +0.7% along its normal", "values": {"electron_barrier_eV": 0.37, "hole_barrier_eV": 1.32, "work_of_separation_J_per_m2": 0.58, "shortest_distance_across_A": 2.47, "interface_dipole_eV": 0.81}, "standard_errors": {}, "definitions": {"electron_barrier_eV": "The substrate's conduction edge less the Fermi level.", "hole_barrier_eV": "The Fermi level less the substrate's valence edge.", "work_of_separation_J_per_m2": "The energy to part the interface into two relaxed slabs, with the film still strained.", "shortest_distance_across_A": "The shortest distance between an atom of the substrate and one of the film.", "interface_dipole_eV": "How far joining raises the film's levels against the substrate's, from where a common vacuum level puts them."}, "search": ["the learned potential PET-MAD, with D3's dispersion, relaxed 32 placings, and has a work of separation of 0.66 J/m² for this one", "GeS ends, before relaxing and in one cell of its face, in GeS, GeS at 2.5 Å", "TiGe₂ ends, before relaxing and in one cell of its face, in Ge, Ti at 0.7 Å, Ge at 1.4 Å, Ge at 2.1 Å"], "other_endings": [], "bonding": "shortest distance across 2.47 Å (Ti–S, the film's atom first); contacts within 1.17 times their covalent radii and 0.7 Å of both atoms' shortest: Ti–S 3.1 per nm² at 2.47–2.54 Å, Ge–Ge 4.7 per nm² at 2.61–2.72 Å, Ti–Ge 1.6 per nm² at 2.65 Å", "structure": {"cell_A": [[7.204, 4.409, 0.0], [-7.204, 4.409, 0.0], [0.0, 0.0, 51.84]], "symbols": "Ge S S Ge Ge S S Ge Ge S S Ge Ge S S Ge Ge S S Ge Ge S S Ge Ge S S Ge Ge S S Ge Ge S S Ge Ge S S Ge Ge S S Ge Ge S S Ge Ge S S Ge Ge S S Ge Ge S S Ge Ge S S Ge Ge S S Ge Ge S S Ge Ge S S Ge Ge S S Ge Ge Ti Ge Ge Ti Ge Ge Ti Ge Ge Ti Ge Ge Ti Ge Ge Ti Ge Ge Ti Ge Ge Ti Ge Ge Ti Ge Ge Ti Ge Ge Ti Ge Ge Ti Ge Ge Ti Ge Ge Ti Ge Ge Ti Ge Ge Ti Ge Ge Ti Ge Ge Ti Ge", "substrate_atoms": 80, "positions_from_the_learned_potential_A": [[-0.9, 7.06, 6.77], [4.5, 4.25, 7.08], [-0.9, 6.47, 9.11], [-2.7, 4.87, 9.41], [-0.9, 8.24, 12.14], [-2.7, 6.64, 12.43], [-0.9, 4.44, 14.5], [-2.7, 6.03, 14.8], [-0.9, 7.19, 17.4], [4.5, 4.38, 17.69], [-0.9, 6.58, 19.76], [-2.7, 4.99, 20.06], [-0.9, 8.24, 22.65], [-2.7, 6.64, 22.95], [-0.9, 4.44, 25.02], [-2.7, 6.03, 25.32], [-0.92, 7.31, 27.95], [4.49, 4.53, 28.36], [-0.7, 6.79, 30.34], [-2.6, 5.79, 31.29], [2.7, 2.65, 6.77], [0.9, 4.25, 7.08], [2.7, 2.06, 9.11], [-6.3, 4.87, 9.41], [2.7, 3.83, 12.14], [0.9, 2.24, 12.43], [-4.5, 4.44, 14.5], [0.9, 1.63, 14.8], [2.7, 2.78, 17.4], [0.9, 4.38, 17.69], [2.7, 2.17, 19.76], [0.9, 0.58, 20.06], [2.7, 3.83, 22.65], [0.9, 2.24, 22.95], [-4.5, 4.44, 25.02], [0.9, 1.63, 25.32], [2.73, 2.87, 27.99], [0.93, 4.48, 28.1], [2.6, 2.38, 30.4], [-6.17, 4.8, 30.62], [2.7, 7.06, 6.77], [-6.3, 4.25, 7.08], [2.7, 6.47, 9.11], [0.9, 4.87, 9.41], [-4.5, 3.83, 12.14], [0.9, 6.64, 12.43], [2.7, 4.44, 14.5], [0.9, 6.03, 14.8], [-4.5, 2.78, 17.4], [-6.3, 4.38, 17.69], [2.7, 6.58, 19.76], [0.9, 4.99, 20.06], [-4.5, 3.83, 22.65], [0.9, 6.64, 22.95], [2.7, 4.44, 25.02], [0.9, 6.03, 25.32], [-4.45, 3.09, 27.46], [-6.31, 4.52, 28.09], [2.59, 6.1, 31.27], [0.76, 4.69, 30.69], [-0.9, 2.65, 6.77], [-2.7, 4.25, 7.08], [-0.9, 2.06, 9.11], [4.51, 4.87, 9.41], [-0.9, 3.83, 12.14], [-2.7, 2.24, 12.43], [6.3, 4.44, 14.5], [4.5, 6.03, 14.8], [-0.9, 2.78, 17.4], [-2.7, 4.38, 17.69], [-0.9, 2.17, 19.76], [4.5, 4.99, 20.06], [-0.9, 3.83, 22.65], [-2.7, 2.24, 22.95], [6.3, 4.44, 25.02], [4.5, 6.03, 25.32], [-0.92, 3.08, 27.47], [-2.69, 4.34, 28.33], [-0.87, 1.75, 31.06], [4.5, 4.7, 30.85], [1.84, 5.71, 45.07], [5.41, 3.52, 44.32], [4.22, 5.73, 43.73], [3.01, 3.52, 43.16], [1.81, 5.73, 42.21], [5.41, 3.52, 41.53], [4.21, 5.72, 40.92], [3.01, 3.52, 40.14], [1.81, 5.73, 39.38], [5.41, 3.52, 38.73], [4.2, 5.73, 37.96], [3.02, 3.53, 37.22], [1.82, 5.73, 36.57], [5.4, 3.53, 35.88], [-0.6, 5.63, 34.89], [3.0, 3.55, 34.39], [1.88, 5.83, 33.67], [5.28, 3.45, 33.04], [-0.56, 1.3, 45.07], [-4.19, 3.52, 44.32], [1.82, 1.32, 43.73], [0.61, 7.93, 43.16], [-0.59, 1.32, 42.21], [-4.19, 3.52, 41.53], [1.81, 1.31, 40.92], [0.61, 7.93, 40.14], [-0.59, 1.32, 39.38], [-4.2, 3.52, 38.73], [1.81, 1.32, 37.96], [0.61, 7.93, 37.26], [-0.62, 1.32, 36.59], [-4.19, 3.53, 35.83], [4.23, 5.71, 34.95], [0.48, 7.87, 34.61], [-0.55, 1.32, 33.56], [-5.03, 4.2, 33.03], [-2.97, 5.71, 45.07], [0.61, 3.52, 44.32], [-0.58, 5.73, 43.73], [-1.79, 3.52, 43.16], [-2.99, 5.73, 42.21], [0.61, 3.52, 41.53], [-0.59, 5.72, 40.92], [-1.79, 3.52, 40.14], [-2.99, 5.73, 39.38], [0.61, 3.52, 38.73], [-0.59, 5.72, 37.95], [-1.81, 3.52, 37.17], [-2.99, 5.73, 36.59], [0.61, 3.52, 35.94], [1.78, 1.38, 35.05], [-1.87, 3.44, 34.28], [-3.01, 5.7, 33.84], [0.61, 3.65, 33.19]], "relaxed_positions_A": [[-0.9, 7.06, 6.77], [4.5, 4.25, 7.08], [-0.9, 6.47, 9.11], [-2.7, 4.87, 9.41], [-0.9, 8.24, 12.14], [-2.7, 6.64, 12.43], [-0.9, 4.44, 14.5], [-2.7, 6.03, 14.8], [-0.9, 7.19, 17.4], [4.5, 4.38, 17.69], [-0.9, 6.58, 19.76], [-2.7, 4.99, 20.06], [-0.9, 8.24, 22.65], [-2.7, 6.64, 22.95], [-0.9, 4.44, 25.02], [-2.7, 6.03, 25.32], [-0.93, 7.3, 27.94], [4.5, 4.48, 28.18], [-0.77, 6.92, 30.37], [-2.66, 5.75, 31.24], [2.7, 2.65, 6.77], [0.9, 4.25, 7.08], [2.7, 2.06, 9.11], [-6.3, 4.87, 9.41], [2.7, 3.83, 12.14], [0.9, 2.24, 12.43], [-4.5, 4.44, 14.5], [0.9, 1.63, 14.8], [2.7, 2.78, 17.4], [0.9, 4.38, 17.69], [2.7, 2.17, 19.76], [0.9, 0.58, 20.06], [2.7, 3.83, 22.65], [0.9, 2.24, 22.95], [-4.5, 4.44, 25.02], [0.9, 1.63, 25.32], [2.73, 2.87, 27.91], [0.93, 4.47, 28.03], [2.61, 2.44, 30.36], [-6.14, 4.89, 30.6], [2.7, 7.06, 6.77], [-6.3, 4.25, 7.08], [2.7, 6.47, 9.11], [0.9, 4.87, 9.41], [-4.5, 3.83, 12.14], [0.9, 6.64, 12.43], [2.7, 4.44, 14.5], [0.9, 6.03, 14.8], [-4.5, 2.78, 17.4], [-6.3, 4.38, 17.69], [2.7, 6.58, 19.76], [0.9, 4.99, 20.06], [-4.5, 3.83, 22.65], [0.9, 6.64, 22.95], [2.7, 4.44, 25.02], [0.9, 6.03, 25.32], [-4.45, 3.15, 27.36], [-6.31, 4.51, 28.07], [2.6, 6.26, 31.39], [0.78, 4.87, 30.76], [-0.9, 2.65, 6.77], [-2.7, 4.25, 7.08], [-0.9, 2.06, 9.11], [4.51, 4.87, 9.41], [-0.9, 3.83, 12.14], [-2.7, 2.24, 12.43], [6.3, 4.44, 14.5], [4.5, 6.03, 14.8], [-0.9, 2.78, 17.4], [-2.7, 4.38, 17.69], [-0.9, 2.17, 19.76], [4.5, 4.99, 20.06], [-0.9, 3.83, 22.65], [-2.7, 2.24, 22.95], [6.3, 4.44, 25.02], [4.5, 6.03, 25.32], [-0.88, 3.12, 27.37], [-2.68, 4.4, 28.2], [-0.84, 1.85, 31.08], [4.54, 4.78, 30.84], [1.82, 5.74, 45.1], [5.4, 3.55, 44.35], [4.21, 5.76, 43.77], [3.0, 3.55, 43.19], [1.8, 5.76, 42.25], [5.4, 3.55, 41.56], [4.2, 5.75, 40.95], [3.0, 3.55, 40.18], [1.8, 5.76, 39.42], [5.4, 3.55, 38.77], [4.2, 5.76, 37.95], [3.0, 3.56, 37.26], [1.8, 5.78, 36.58], [5.39, 3.53, 35.86], [-0.6, 5.66, 34.93], [2.97, 3.59, 34.4], [1.89, 5.85, 33.72], [5.21, 3.5, 33.01], [-0.58, 1.33, 45.1], [-4.21, 3.55, 44.35], [1.81, 1.35, 43.77], [0.6, 7.96, 43.19], [-0.61, 1.35, 42.25], [-4.2, 3.55, 41.56], [1.8, 1.34, 40.95], [0.59, 7.96, 40.18], [-0.6, 1.35, 39.42], [-4.21, 3.55, 38.77], [1.79, 1.35, 37.95], [0.6, 7.96, 37.27], [-0.63, 1.36, 36.6], [-4.2, 3.54, 35.78], [4.24, 5.74, 35.03], [0.47, 7.91, 34.56], [-0.58, 1.36, 33.56], [-5.01, 4.28, 33.0], [-2.98, 5.74, 45.1], [0.6, 3.55, 44.35], [-0.59, 5.76, 43.77], [-1.8, 3.55, 43.19], [-3.01, 5.76, 42.25], [0.6, 3.55, 41.56], [-0.6, 5.75, 40.95], [-1.81, 3.55, 40.18], [-3.01, 5.76, 39.42], [0.59, 3.55, 38.77], [-0.6, 5.75, 37.95], [-1.82, 3.55, 37.22], [-3.01, 5.75, 36.61], [0.6, 3.56, 35.93], [1.77, 1.42, 35.07], [-1.88, 3.49, 34.24], [-3.03, 5.73, 33.86], [0.59, 3.68, 33.17]], "largest_force_eV_per_A": 0.034}, "run_times": ["structure search with the learned potential PET-MAD and D3 (134 atoms): 311 s on 16 vCPUs (AMD EPYC).", "r²SCAN+rVV10 potentials and edges of a bulk crystal in our DFT code (8 atoms): 6 s on 16 vCPUs (Intel Xeon).", "HSE06 band edges of a bulk crystal in our DFT code (8 atoms): 6 s on 16 vCPUs (AMD EPYC).", "r²SCAN+rVV10 relaxation of a slab in our DFT code, 3 runs (54 to 134 atoms): 70 to 433 s each on 16 vCPUs (AMD EPYC, Intel Xeon).", "r²SCAN+rVV10 single point of a slab in our DFT code, 3 runs (54 to 134 atoms): 78 to 288 s each on 16 vCPUs (AMD EPYC, Intel Xeon)."]}